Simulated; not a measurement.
{"material": "C2/m As₂Te₃(001) on I-42m Zr₃GeO₈(101)", "family": "junctions of semiconductors and insulators", "design": {"substrate": "Zr3GeO8", "film": "As2Te3", "fit": 1}, "method": "One abrupt interface between two stoichiometric slabs in vacuum, at 0 K, with the film strained to the substrate. Indices are on the axes of each space group's standard setting. Each crystal was relaxed beforehand in r²SCAN+rVV10 in VASP. The learned potential PET-MAD ranked its faces and endings, and with D3 chose the arrangement, and but for magnetic metals and some other magnets set the film's thinning and inner displacements and each slab's far face, which DFT holds as they are. r²SCAN+rVV10 in our DFT code (PAW, 480 eV, dipole correction) relaxed up to 6 Å on each side of the interface, and the same atoms of each slab alone, for up to three pairs of endings. The values are those of the pair with the highest work of separation less the cost of its two cuts, which is the potential's less what the bare slabs gain in DFT. Band edges are those of the unstrained bulk crystals in HSE06, plus any spin–orbit shift from r²SCAN in VASP, lined up by the atoms' potentials in each slab's middle, and followed to the interface along any field there.", "check_against_measurements": {"summary": "The valence offsets were compared with published measurements on 103 pairs, whatever face was measured, and the conduction offsets on 40, many of them derived from measured gaps. They were 0.91 and 0.93 eV off (root mean square). Half of the valence offsets were within 0.38 eV, but 19 missed by over 1 eV, and the worst by 3.9 eV. Sorted afterwards, those with a face that is said to be made neutral by a partly filled plane, or with a warning of a field, did no better than predicting no change, and those with a gap of over 6 eV were about 1.2 eV off. The work and the dipole are unchecked. About a fifth of the library was added after this comparison: most of its magnets, ordered alloys and semimetals, every crystal of over 24 atoms, and those with Pr, Nd or a noble gas.", "properties": {"valence offset": {"bar": "missed, with a mean error in a change of 0.92 eV, against a bar of 0.35 and 1.76 for predicting no change", "least_change_taken_as_resolved": "0.95 eV"}, "conduction offset": {"bar": "missed, with a mean error in a change of 0.70 eV, against a bar of 0.35 and 1.42 for predicting no change", "least_change_taken_as_resolved": "0.95 eV"}}}, "known_limit": "Our DFT code often warns that a k-mesh, which is shifted off Γ, lacks the crystal's symmetry. For 107 bulk crystals with that warning, the HSE06 gaps were within 0.1 eV of VASP's. Its effect on the slabs is untested.", "warnings": ["Spin–orbit coupling may close or invert As₂Te₃'s gap, which these edges don't allow for, so they may be out by a few tenths of an eV.", "Nothing tests how far the two crystals would react in time, or whether this interface could be grown. Other faces, endings or oxygen contents can give very different values."], "substrate": {"formula": "Zr3GeO8", "space_group": "I-42m", "lattice_lengths_A": [5.009, 5.009, 10.454], "face": "(101)", "cells_in_the_ending": 1, "outer_planes_before_relaxing": "ZrO, O₂ at 0.8 Å, Ge at 1.4 Å, O₂ at 2.0 Å", "on_the_relaxed_bare_face": "each element's outermost atom lies at a depth of 0.0 Å for O, 0.6 Å for Zr and 1.2 Å for Ge", "hse06_gap_eV": 5.72, "r2scan_rvv10_gap_without_spin_orbit_coupling_eV": 4.58, "spin_orbit_coupling_included": true, "bare_ionisation_energy_eV": 7.28, "bare_electron_affinity_eV": 1.57}, "film": {"formula": "As2Te3", "space_group": "C2/m", "lattice_lengths_A": [14.653, 4.022, 10.022], "face": "(001)", "cells_in_the_ending": 1, "outer_planes_before_relaxing": "As, Te at 1.0 Å, Te at 1.5 Å, As at 3.0 Å", "on_the_relaxed_bare_face": "each element's outermost atom lies at a depth of 0.0 Å for As and 0.8 Å for Te", "note": "The lattice lengths are the unstrained crystal's, and the bare levels the strained film's.", "hse06_gap_eV": 0.67, "r2scan_rvv10_gap_without_spin_orbit_coupling_eV": 0.57, "spin_orbit_coupling_included": true, "bare_ionisation_energy_eV": 4.79, "bare_electron_affinity_eV": 4.13}, "fit": "3 cells of As₂Te₃(001) on 3 of Zr₃GeO₈(101), with [1-30] along [1-3-1], in 87.1 Å² and 234 atoms; the film is strained by +2.5% and −3.9% in the plane and +1.9% along its normal", "values": {"valence_offset_eV": 3.08, "conduction_offset_eV": -1.97, "work_of_separation_J_per_m2": 0.51, "shortest_distance_across_A": 1.96, "interface_dipole_eV": 0.59, "alignment": "straddling (type I), with the lower conduction edge in As₂Te₃ and the higher valence edge in As₂Te₃"}, "standard_errors": {}, "definitions": {"valence_offset_eV": "The film's valence edge less the substrate's.", "conduction_offset_eV": "The film's conduction edge less the substrate's.", "work_of_separation_J_per_m2": "The energy to part the interface into two relaxed slabs, with the film still strained.", "shortest_distance_across_A": "The shortest distance between an atom of the substrate and one of the film.", "interface_dipole_eV": "How far joining raises the film's levels against the substrate's, from where a common vacuum level puts them."}, "search": ["the learned potential PET-MAD, with D3's dispersion, relaxed 96 placings of 3 pairs of endings, and has a work of separation of 0.61 J/m² for this one", "Zr₃GeO₈ ends, before relaxing and in one cell of its face, in ZrO, O₂ at 0.8 Å, Ge at 1.4 Å, O₂ at 2.0 Å", "As₂Te₃ ends, before relaxing and in one cell of its face, in As, Te at 1.0 Å, Te at 1.5 Å, As at 3.0 Å"], "other_endings": ["in the same DFT with Zr₃GeO₈ ending in O, ZrO at 0.6 Å, ZrO at 1.5 Å, O at 1.8 Å (the cut goes through a plane of O₂, and leaves it partly filled, with O), which ranks 0.07 J/m² behind: valence offset +3.29 eV, conduction offset −1.76 eV, dipole +0.36 eV and work of separation 0.62 J/m², with a bare ionisation energy of 7.73 eV for Zr₃GeO₈ and As–O nearest across (its joined cell's furthest atom, of Te, moved 1.26 Å; less sure, for a rearranged joined cell)", "in the same DFT with Zr₃GeO₈ ending in ZrO, O at 0.3 Å, ZrO at 1.2 Å, O₂ at 1.8 Å, which ranks 0.12 J/m² behind: valence offset +2.47 eV, conduction offset −2.58 eV, dipole −0.18 eV and work of separation 0.40 J/m², with a bare ionisation energy of 7.44 eV for Zr₃GeO₈ and As–O nearest across (its joined cell's furthest atom, of O, moved 0.76 Å)"], "bonding": "shortest distance across 1.96 Å (As–O, the film's atom first); contacts within 1.17 times their covalent radii and 0.7 Å of both atoms' shortest: As–O 2.3 per nm² at 1.96–1.99 Å, As–Zr 2.3 per nm² at 2.79–3.09 Å, Te–Zr 2.3 per nm² at 3.14–3.16 Å", "structure": {"cell_A": [[7.513, 5.796, 0.0], [-7.513, 5.796, 0.0], [0.0, 0.0, 64.0]], "symbols": "O Zr O O Zr O O Ge O O Zr O O Zr O O Zr O O Ge O O Zr O O Zr O O Zr O O Ge O O Zr O O Zr O O Zr O O Ge O O Zr O O Zr O O Zr O O Ge O O Zr O O Zr O O Zr O O Ge O O Zr O O Zr O O Zr O O Ge O O Zr O O Zr O O Zr O O Ge O O Zr O O Zr O O Zr O O Ge O O Zr O O Zr O O Zr O O Ge O O Zr O O Zr O O Zr O O Ge O O Zr O O Zr O O Zr O O Ge O O Zr O As Te Te As Te Te As Te Te As As Te Te As Te Te As Te Te As As Te Te As Te Te As Te Te As As Te Te As Te Te As Te Te As As Te Te As Te Te As Te Te As As Te Te As Te Te As Te Te As As Te Te As Te Te As Te Te As As Te Te As Te Te As Te Te As As Te Te As Te Te As Te Te As", "substrate_atoms": 144, "positions_from_the_learned_potential_A": [[-1.04, 7.32, 7.77], [2.79, 8.81, 8.43], [-4.06, 4.84, 8.1], [1.18, 10.21, 9.1], [-0.04, 6.25, 9.13], [1.57, 7.55, 9.6], [-1.07, 8.64, 10.06], [0.1, 9.93, 10.46], [-3.53, 5.36, 11.01], [-0.98, 6.18, 11.02], [2.49, 7.44, 11.53], [1.12, 9.4, 11.79], [-4.05, 3.16, 12.56], [-4.99, 5.1, 12.69], [0.98, 7.02, 12.84], [-1.44, 6.56, 13.57], [-0.0, 8.54, 13.81], [1.52, 9.82, 14.28], [-3.57, 4.87, 14.38], [2.5, 6.18, 14.94], [1.44, 7.49, 15.49], [-0.99, 8.34, 15.59], [2.5, 9.62, 16.07], [-1.44, 5.8, 16.3], [-4.02, 5.34, 17.02], [-0.0, 7.26, 17.19], [0.99, 9.19, 17.36], [3.57, 8.73, 18.08], [-0.0, 10.7, 18.32], [-0.99, 6.19, 18.8], [1.44, 7.04, 18.89], [2.5, 8.35, 19.45], [1.44, 9.65, 20.02], [-3.48, 4.72, 20.15], [-0.02, 6.04, 20.58], [-1.38, 7.95, 20.76], [1.02, 7.53, 21.61], [-0.02, 9.42, 21.69], [-6.47, 5.49, 21.89], [-3.9, 5.12, 22.68], [2.48, 6.93, 22.91], [-1.05, 8.28, 23.21], [1.21, 9.37, 23.67], [-5.03, 4.75, 23.98], [-0.89, 6.16, 24.66], [1.64, 7.02, 24.69], [-0.02, 8.06, 24.96], [-3.92, 4.32, 25.34], [1.46, 1.52, 7.77], [-2.21, 8.81, 8.43], [5.96, 4.84, 8.1], [3.69, 4.41, 9.1], [-5.05, 6.25, 9.13], [-3.44, 7.55, 9.6], [1.43, 2.84, 10.06], [2.61, 4.14, 10.46], [6.49, 5.36, 11.01], [-5.99, 6.18, 11.02], [-2.52, 7.44, 11.53], [3.62, 3.61, 11.79], [-1.54, 8.96, 12.56], [5.02, 5.1, 12.69], [-4.03, 7.02, 12.84], [-6.44, 6.56, 13.57], [2.5, 2.74, 13.81], [4.02, 4.03, 14.28], [-1.07, 10.67, 14.38], [-2.5, 6.18, 14.94], [-3.57, 7.49, 15.49], [1.52, 2.54, 15.59], [-2.5, 9.62, 16.07], [-6.44, 5.8, 16.3], [5.99, 5.34, 17.02], [-5.01, 7.26, 17.19], [3.49, 3.39, 17.36], [-1.44, 8.73, 18.08], [2.5, 4.91, 18.32], [-5.99, 6.19, 18.8], [-3.57, 7.04, 18.89], [-2.5, 8.35, 19.45], [3.94, 3.85, 20.02], [-0.99, 10.54, 20.15], [-5.01, 6.03, 20.55], [1.12, 2.12, 20.76], [-3.99, 7.53, 21.64], [2.49, 3.64, 21.69], [3.54, 5.48, 21.92], [6.16, 5.04, 22.75], [-2.54, 6.97, 22.95], [1.38, 2.59, 23.17], [3.78, 3.45, 23.68], [5.12, 4.6, 24.15], [-5.9, 6.23, 24.41], [-3.44, 6.98, 24.93], [2.29, 2.4, 24.91], [-1.4, 9.66, 25.4], [3.97, 7.32, 7.77], [0.29, 3.01, 8.43], [0.95, 4.84, 8.1], [-1.32, 4.41, 9.1], [4.97, 6.25, 9.13], [-0.93, 1.76, 9.6], [-3.57, 2.84, 10.06], [-2.4, 4.14, 10.46], [1.48, 5.36, 11.01], [4.03, 6.18, 11.02], [-0.01, 1.65, 11.53], [-1.39, 3.61, 11.79], [0.96, 3.16, 12.56], [0.01, 5.1, 12.69], [-1.52, 1.23, 12.84], [3.57, 6.56, 13.57], [-2.5, 2.74, 13.81], [-0.99, 4.03, 14.28], [1.44, 4.87, 14.38], [-0.0, 0.39, 14.94], [-1.07, 1.69, 15.49], [4.02, 8.34, 15.59], [-0.0, 3.82, 16.07], [3.57, 5.8, 16.3], [0.99, 5.34, 17.02], [5.01, 7.26, 17.19], [-1.52, 3.39, 17.36], [1.07, 2.93, 18.08], [-2.5, 4.91, 18.32], [4.02, 6.19, 18.8], [-1.07, 1.24, 18.89], [-0.0, 2.55, 19.45], [-1.05, 3.85, 20.07], [1.52, 4.73, 20.15], [4.98, 6.02, 20.57], [3.62, 7.94, 20.78], [-1.53, 1.71, 21.67], [-2.51, 3.65, 21.72], [-1.52, 5.58, 21.91], [1.08, 5.11, 22.71], [-0.0, 1.11, 22.88], [3.87, 8.4, 23.26], [-1.33, 3.63, 23.65], [0.02, 4.72, 24.11], [4.23, 6.1, 24.53], [-0.82, 1.29, 24.72], [-2.51, 2.21, 24.85], [1.0, 3.93, 25.34], [5.27, 4.07, 56.23], [0.2, 2.12, 55.34], [-3.36, 7.93, 54.76], [-0.61, 4.06, 53.35], [1.88, 4.06, 52.27], [-1.63, 2.12, 51.53], [0.87, 2.13, 50.45], [-3.93, 7.87, 49.0], [0.02, 4.05, 48.48], [2.47, 4.02, 47.46], [-1.45, 2.16, 46.12], [1.0, 2.14, 45.12], [-2.58, 7.97, 44.6], [0.15, 4.05, 43.14], [2.69, 4.04, 42.09], [-0.84, 2.15, 41.33], [1.7, 2.13, 40.27], [-3.1, 7.87, 38.82], [0.85, 4.05, 38.3], [3.3, 4.02, 37.29], [-0.62, 2.16, 35.94], [1.83, 2.14, 34.94], [-1.75, 4.11, 34.43], [0.98, 4.05, 32.96], [3.44, 4.15, 31.81], [-0.0, 2.06, 31.16], [2.48, 2.06, 29.88], [-2.27, 8.01, 28.58], [1.45, 4.09, 28.31], [3.85, 3.87, 27.16], [-2.25, 2.13, 56.23], [0.2, 5.99, 55.34], [4.15, 6.0, 54.76], [-0.61, 7.92, 53.35], [1.88, 7.92, 52.27], [-1.63, 5.99, 51.53], [0.87, 5.99, 50.45], [3.59, 5.94, 49.0], [0.02, 7.92, 48.48], [2.47, 7.88, 47.46], [-1.45, 6.03, 46.12], [1.0, 6.01, 45.12], [4.93, 6.04, 44.6], [0.15, 7.91, 43.14], [2.69, 7.91, 42.09], [-0.84, 6.02, 41.33], [1.7, 5.99, 40.27], [4.42, 5.94, 38.82], [0.85, 7.92, 38.3], [3.3, 7.88, 37.29], [-0.62, 6.03, 35.94], [1.83, 6.01, 34.94], [-1.75, 7.97, 34.43], [0.98, 7.91, 32.96], [3.46, 8.03, 31.89], [-0.12, 5.99, 31.19], [2.34, 5.92, 30.07], [4.98, 5.95, 28.29], [1.04, 8.05, 27.92], [3.6, 7.89, 27.25], [-2.25, 6.0, 56.23], [0.2, 9.85, 55.34], [-3.36, 4.07, 54.76], [6.9, 5.99, 53.35], [-5.63, 5.99, 52.27], [-1.63, 9.85, 51.53], [0.87, 9.86, 50.45], [-3.93, 4.01, 49.0], [0.02, 0.19, 48.48], [-5.04, 5.95, 47.46], [-1.45, 9.89, 46.12], [1.0, 9.87, 45.12], [-2.58, 4.11, 44.6], [0.15, 0.19, 43.14], [-4.83, 5.97, 42.09], [-0.84, 9.88, 41.33], [1.7, 9.86, 40.27], [-3.1, 4.01, 38.82], [-6.66, 5.98, 38.3], [-4.21, 5.95, 37.29], [-0.62, 9.89, 35.94], [1.83, 9.87, 34.94], [5.76, 6.04, 34.43], [-6.54, 5.98, 32.96], [-4.0, 5.98, 31.84], [-0.07, 9.91, 31.27], [-4.96, 4.07, 30.19], [-2.44, 3.71, 28.65], [-5.69, 6.37, 27.51], [-3.28, 5.8, 26.38]], "relaxed_positions_A": [[-1.04, 7.32, 7.77], [2.79, 8.81, 8.43], [-4.06, 4.84, 8.1], [1.18, 10.21, 9.1], [-0.04, 6.25, 9.13], [1.57, 7.55, 9.6], [-1.07, 8.64, 10.06], [0.1, 9.93, 10.46], [-3.53, 5.36, 11.01], [-0.98, 6.18, 11.02], [2.49, 7.44, 11.53], [1.12, 9.4, 11.79], [-4.05, 3.16, 12.56], [-4.99, 5.1, 12.69], [0.98, 7.02, 12.84], [-1.44, 6.56, 13.57], [0.0, 8.54, 13.81], [1.52, 9.82, 14.28], [-3.57, 4.87, 14.38], [2.5, 6.18, 14.94], [1.44, 7.49, 15.49], [-0.99, 8.34, 15.59], [2.5, 9.62, 16.07], [-1.44, 5.8, 16.3], [-4.02, 5.34, 17.02], [0.0, 7.26, 17.19], [0.99, 9.19, 17.36], [3.57, 8.73, 18.08], [0.0, 10.7, 18.32], [-0.99, 6.19, 18.8], [1.44, 7.04, 18.89], [2.5, 8.35, 19.45], [1.43, 9.64, 20.0], [-3.49, 4.73, 20.12], [-0.02, 6.04, 20.6], [-1.35, 7.96, 20.73], [1.04, 7.53, 21.6], [-0.03, 9.42, 21.7], [-6.5, 5.5, 21.86], [-3.94, 5.11, 22.64], [2.47, 6.93, 22.94], [-1.06, 8.27, 23.19], [1.21, 9.35, 23.65], [-5.04, 4.74, 23.99], [-0.91, 6.15, 24.65], [1.6, 7.0, 24.69], [-0.06, 8.06, 24.96], [-3.91, 4.29, 25.31], [1.46, 1.52, 7.77], [-2.21, 8.81, 8.43], [5.96, 4.84, 8.1], [3.69, 4.41, 9.1], [-5.05, 6.25, 9.13], [-3.44, 7.55, 9.6], [1.43, 2.84, 10.06], [2.61, 4.14, 10.46], [6.49, 5.36, 11.01], [-5.99, 6.18, 11.02], [-2.52, 7.44, 11.53], [3.62, 3.61, 11.79], [-1.54, 8.96, 12.56], [5.02, 5.1, 12.69], [-4.03, 7.02, 12.84], [-6.44, 6.56, 13.57], [2.5, 2.74, 13.81], [4.02, 4.03, 14.28], [-1.07, 10.67, 14.38], [-2.5, 6.18, 14.94], [-3.57, 7.49, 15.49], [1.52, 2.54, 15.59], [-2.5, 9.62, 16.07], [-6.44, 5.8, 16.3], [5.99, 5.34, 17.02], [-5.01, 7.26, 17.19], [3.49, 3.39, 17.36], [-1.44, 8.73, 18.08], [2.5, 4.91, 18.32], [-5.99, 6.19, 18.8], [-3.57, 7.04, 18.89], [-2.5, 8.35, 19.45], [3.93, 3.84, 20.0], [-1.0, 10.54, 20.13], [-5.01, 6.03, 20.58], [1.14, 2.13, 20.73], [-3.98, 7.53, 21.62], [2.48, 3.64, 21.69], [3.51, 5.5, 21.9], [6.12, 5.04, 22.72], [-2.56, 6.96, 22.98], [1.36, 2.59, 23.15], [3.76, 3.47, 23.65], [5.09, 4.62, 24.14], [-5.91, 6.21, 24.37], [-3.45, 6.98, 24.88], [2.29, 2.37, 24.9], [-1.42, 9.67, 25.36], [3.97, 7.32, 7.77], [0.29, 3.01, 8.43], [0.95, 4.84, 8.1], [-1.32, 4.41, 9.1], [4.97, 6.25, 9.13], [-0.93, 1.76, 9.6], [-3.57, 2.84, 10.06], [-2.4, 4.14, 10.46], [1.48, 5.36, 11.01], [4.03, 6.18, 11.02], [-0.01, 1.65, 11.53], [-1.39, 3.61, 11.79], [0.96, 3.16, 12.56], [0.01, 5.1, 12.69], [-1.52, 1.23, 12.84], [3.57, 6.56, 13.57], [-2.5, 2.74, 13.81], [-0.99, 4.03, 14.28], [1.44, 4.87, 14.38], [0.0, 0.39, 14.94], [-1.07, 1.69, 15.49], [4.02, 8.34, 15.59], [0.0, 3.82, 16.07], [3.57, 5.8, 16.3], [0.99, 5.34, 17.02], [5.01, 7.26, 17.19], [-1.52, 3.39, 17.36], [1.07, 2.93, 18.08], [-2.5, 4.91, 18.32], [4.02, 6.19, 18.8], [-1.07, 1.24, 18.89], [0.0, 2.55, 19.45], [-1.06, 3.84, 20.04], [1.51, 4.74, 20.13], [4.98, 6.03, 20.59], [3.64, 7.95, 20.75], [-1.52, 1.72, 21.65], [-2.52, 3.65, 21.72], [-1.54, 5.58, 21.9], [1.05, 5.1, 22.69], [-0.02, 1.1, 22.92], [3.86, 8.4, 23.25], [-1.34, 3.64, 23.64], [0.01, 4.72, 24.11], [4.19, 6.12, 24.51], [-0.86, 1.29, 24.72], [-2.54, 2.23, 24.87], [1.0, 3.94, 25.32], [5.23, 4.07, 56.29], [0.16, 2.12, 55.4], [-3.4, 7.93, 54.82], [-0.65, 4.06, 53.41], [1.85, 4.06, 52.33], [-1.67, 2.12, 51.59], [0.83, 2.13, 50.51], [-3.97, 7.87, 49.05], [-0.02, 4.05, 48.54], [2.43, 4.02, 47.52], [-1.49, 2.16, 46.18], [0.96, 2.14, 45.18], [-2.62, 7.97, 44.66], [0.11, 4.05, 43.19], [2.65, 4.04, 42.15], [-0.88, 2.15, 41.39], [1.66, 2.13, 40.33], [-3.14, 7.87, 38.88], [0.81, 4.05, 38.36], [3.26, 4.02, 37.35], [-0.66, 2.16, 36.0], [1.79, 2.14, 35.0], [-1.79, 4.11, 34.48], [0.94, 4.05, 33.02], [3.37, 4.1, 31.8], [-0.08, 2.07, 31.23], [2.37, 2.1, 29.97], [-2.38, 7.96, 28.61], [1.32, 4.07, 28.35], [3.72, 3.84, 27.21], [-2.28, 2.13, 56.29], [0.16, 5.99, 55.4], [4.11, 6.0, 54.82], [-0.65, 7.92, 53.41], [1.85, 7.92, 52.33], [-1.67, 5.99, 51.59], [0.83, 5.99, 50.51], [3.55, 5.94, 49.05], [-0.02, 7.92, 48.54], [2.43, 7.88, 47.52], [-1.49, 6.03, 46.18], [0.96, 6.01, 45.18], [4.89, 6.04, 44.66], [0.11, 7.91, 43.19], [2.65, 7.91, 42.15], [-0.88, 6.01, 41.39], [1.66, 5.99, 40.33], [4.38, 5.94, 38.88], [0.81, 7.92, 38.36], [3.26, 7.88, 37.35], [-0.66, 6.03, 36.0], [1.79, 6.01, 35.0], [-1.79, 7.97, 34.48], [0.94, 7.91, 33.02], [3.43, 7.98, 31.97], [-0.19, 5.97, 31.26], [2.22, 5.89, 30.1], [4.88, 5.85, 28.4], [1.01, 8.1, 27.93], [3.59, 7.84, 27.29], [-2.28, 6.0, 56.29], [0.16, 9.85, 55.4], [-3.4, 4.07, 54.82], [6.86, 5.99, 53.41], [-5.67, 5.99, 52.33], [-1.67, 9.85, 51.59], [0.83, 9.86, 50.51], [-3.97, 4.01, 49.05], [-0.02, 0.19, 48.54], [-5.08, 5.95, 47.52], [-1.49, 9.89, 46.18], [0.96, 9.87, 45.18], [-2.62, 4.11, 44.66], [0.11, 0.19, 43.19], [-4.87, 5.97, 42.15], [-0.88, 9.88, 41.39], [1.66, 9.86, 40.33], [-3.14, 4.01, 38.88], [-6.7, 5.98, 38.36], [-4.25, 5.95, 37.35], [-0.66, 9.89, 36.0], [1.79, 9.87, 35.0], [5.72, 6.04, 34.48], [-6.58, 5.98, 33.02], [-4.06, 6.02, 31.92], [-0.05, 9.89, 31.26], [-4.99, 4.06, 30.31], [-2.5, 3.77, 28.57], [-5.71, 6.38, 27.44], [-3.3, 5.78, 26.45]], "largest_force_eV_per_A": 0.058}, "run_times": ["structure search with the learned potential PET-MAD and D3 (234 atoms): 1,220 s on 16 vCPUs (AMD EPYC).", "r²SCAN+rVV10 potentials and edges of a bulk crystal in our DFT code, 2 runs (10 to 12 atoms): 6 to 9 s each on 16 vCPUs (AMD EPYC, Intel Xeon).", "HSE06 band edges of a bulk crystal in our DFT code, 2 runs (10 to 12 atoms): 13 to 19 s each on 16 vCPUs (AMD EPYC).", "r²SCAN+rVV10 relaxation of a slab in our DFT code, 8 runs (90 to 234 atoms): 113 to 3,626 s each on 16 vCPUs (AMD EPYC).", "r²SCAN+rVV10 single point of a slab in our DFT code, 7 runs (90 to 234 atoms): 42 to 445 s each on 16 vCPUs (AMD EPYC, Intel Xeon)."]}